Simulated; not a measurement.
{"series": "Wet etching by HF₂⁻, with 3 further water molecules: MH with three M′H₃ groups, one of which leaves", "what_changes": "the elements M and M′", "about": "These values are gathered from the members' own records, and the series may have further members that aren't given here. A pair of members is compared in the methods that have both. The methods disagree on it if two put it in opposite orders, each by more than any stated margin, and it's otherwise too close to tell if one is within that margin. Signs are counted likewise. A percentage is null where the mean size is within the margin. Agreement between methods doesn't show that they're right.", "quantities": [{"quantity": "the free-energy barrier at 25 °C, in kJ/mol, as the largest rise from the separate reactants, their complex or an intermediate", "methods_and_checks": ["Each cluster is a free molecule, whose name gives the bond that breaks after a dash, or as atoms 1 and 2 of its SMILES, and one step's rate isn't a film's etch rate. The functionals' values are def2-TZVPD single points by PySCF 2.15.1, in SMD water unless another continuum is named, on B3LYP-D4's structures, which a learned potential proposed, and with B3LYP-D4's vibrations. Any CCSD(T) is Psi4 1.11's DLPNO, with MP2's correction to the basis limit and ωB97M-V's solvation. The separate reactants are the cluster alone, and the etchant with its waters, each at 1 mol/L but for water, which is pure. Every method's barrier is along the path whose top is the lowest found by ωB97M-V, though it may start from a minimum beside that path, and every method's highest free energy is on that same path, which needn't be the lowest by the other methods. These calculations missed their check against measurements. ωB97M-V's barriers are 13 kJ/mol (17%) off on average for molecules in water, and order 49 of 53 clearly different pairs rightly, but its differences are about as far off as the measured ones are large. Against films' etch rates it's 27 kJ/mol (30%) off for Si, Ge and their compounds, and 44 (54%) too low for metals' oxides. It orders only 24 of 35 clear pairs of films rightly, and wrongly makes nitride faster than silica in dilute HF, and Ge slower than Si in H₂O₂."], "members": [{"member": "SiH(SiH₃)₂–SiH₃", "note": "Associative.", "ωB97M-V": 118.3, "PBE0-D3(BJ)": 127.9, "r²SCAN-D4": 119.4, "LC-ωPBE-D3(BJ)": 137.2, "CCSD(T)": 135.3, "ωB97M-V in C-PCM": 118.2}, {"member": "SiH(GeH₃)₂–GeH₃", "note": "Associative. Its record lists a doubt.", "ωB97M-V": 98.5, "PBE0-D3(BJ)": 110.6, "r²SCAN-D4": 99.1, "LC-ωPBE-D3(BJ)": 125.9, "ωB97M-V in C-PCM": 101.5}, {"member": "GeH(SiH₃)₂–SiH₃", "note": "Direct.", "ωB97M-V": 177.1, "PBE0-D3(BJ)": 181.5, "r²SCAN-D4": 171.8, "LC-ωPBE-D3(BJ)": 192.8, "ωB97M-V in C-PCM": 178.2}, {"member": "GeH(GeH₃)₂–GeH₃", "note": "Direct.", "ωB97M-V": 166.0, "PBE0-D3(BJ)": 173.2, "r²SCAN-D4": 163.4, "LC-ωPBE-D3(BJ)": 187.3, "ωB97M-V in C-PCM": 166.0}], "agreement": {"margin": 4.0, "all methods": {"on_each_member's_sign": {"agree": 4, "disagree": 0}, "on_each_pair's_order": {"agree": 6, "disagree": 0}}, "PBE0-D3(BJ) against ωB97M-V": {"on_each_member's_sign": {"agree": 4, "disagree": 0}, "on_each_pair's_order": {"agree": 6, "disagree": 0}, "mean_difference": 8.32, "mean_absolute_difference_as_percent_of_the_mean_size": 5.9, "mean_absolute_difference_in_changes_between_members_as_percent_of_their_mean_size": 9.0}, "r²SCAN-D4 against ωB97M-V": {"on_each_member's_sign": {"agree": 4, "disagree": 0}, "on_each_pair's_order": {"agree": 6, "disagree": 0}, "mean_difference": -1.55, "mean_absolute_difference_as_percent_of_the_mean_size": 1.7, "mean_absolute_difference_in_changes_between_members_as_percent_of_their_mean_size": 7.9}, "LC-ωPBE-D3(BJ) against ωB97M-V": {"on_each_member's_sign": {"agree": 4, "disagree": 0}, "on_each_pair's_order": {"agree": 6, "disagree": 0}, "mean_difference": 20.8, "mean_absolute_difference_as_percent_of_the_mean_size": 14.9, "mean_absolute_difference_in_changes_between_members_as_percent_of_their_mean_size": 13.2}, "ωB97M-V in C-PCM against ωB97M-V": {"on_each_member's_sign": {"agree": 4, "disagree": 0}, "on_each_pair's_order": {"agree": 6, "disagree": 0}, "mean_difference": 1.0, "mean_absolute_difference_as_percent_of_the_mean_size": 0.8, "mean_absolute_difference_in_changes_between_members_as_percent_of_their_mean_size": 3.7}}}, {"quantity": "the path's highest free energy above the separate reactants at 25 °C, in kJ/mol", "methods_and_checks": ["Each cluster is a free molecule, whose name gives the bond that breaks after a dash, or as atoms 1 and 2 of its SMILES, and one step's rate isn't a film's etch rate. The functionals' values are def2-TZVPD single points by PySCF 2.15.1, in SMD water unless another continuum is named, on B3LYP-D4's structures, which a learned potential proposed, and with B3LYP-D4's vibrations. Any CCSD(T) is Psi4 1.11's DLPNO, with MP2's correction to the basis limit and ωB97M-V's solvation. The separate reactants are the cluster alone, and the etchant with its waters, each at 1 mol/L but for water, which is pure. Every method's barrier is along the path whose top is the lowest found by ωB97M-V, though it may start from a minimum beside that path, and every method's highest free energy is on that same path, which needn't be the lowest by the other methods. These calculations missed their check against measurements. ωB97M-V's barriers are 13 kJ/mol (17%) off on average for molecules in water, and order 49 of 53 clearly different pairs rightly, but its differences are about as far off as the measured ones are large. Against films' etch rates it's 27 kJ/mol (30%) off for Si, Ge and their compounds, and 44 (54%) too low for metals' oxides. It orders only 24 of 35 clear pairs of films rightly, and wrongly makes nitride faster than silica in dilute HF, and Ge slower than Si in H₂O₂."], "members": [{"member": "SiH(SiH₃)₂–SiH₃", "ωB97M-V": 118.3, "PBE0-D3(BJ)": 127.9, "r²SCAN-D4": 119.4, "LC-ωPBE-D3(BJ)": 137.2, "CCSD(T)": 135.3, "ωB97M-V in C-PCM": 118.2}, {"member": "SiH(GeH₃)₂–GeH₃", "ωB97M-V": 98.5, "PBE0-D3(BJ)": 110.6, "r²SCAN-D4": 99.1, "LC-ωPBE-D3(BJ)": 125.9, "ωB97M-V in C-PCM": 101.5}, {"member": "GeH(SiH₃)₂–SiH₃", "ωB97M-V": 177.1, "PBE0-D3(BJ)": 181.5, "r²SCAN-D4": 171.8, "LC-ωPBE-D3(BJ)": 192.8, "ωB97M-V in C-PCM": 178.2}, {"member": "GeH(GeH₃)₂–GeH₃", "ωB97M-V": 166.0, "PBE0-D3(BJ)": 173.2, "r²SCAN-D4": 163.4, "LC-ωPBE-D3(BJ)": 187.3, "ωB97M-V in C-PCM": 166.0}], "agreement": {"margin": 4.0, "all methods": {"on_each_member's_sign": {"agree": 4, "disagree": 0}, "on_each_pair's_order": {"agree": 6, "disagree": 0}}, "PBE0-D3(BJ) against ωB97M-V": {"on_each_member's_sign": {"agree": 4, "disagree": 0}, "on_each_pair's_order": {"agree": 6, "disagree": 0}, "mean_difference": 8.32, "mean_absolute_difference_as_percent_of_the_mean_size": 5.9, "mean_absolute_difference_in_changes_between_members_as_percent_of_their_mean_size": 9.0}, "r²SCAN-D4 against ωB97M-V": {"on_each_member's_sign": {"agree": 4, "disagree": 0}, "on_each_pair's_order": {"agree": 6, "disagree": 0}, "mean_difference": -1.55, "mean_absolute_difference_as_percent_of_the_mean_size": 1.7, "mean_absolute_difference_in_changes_between_members_as_percent_of_their_mean_size": 7.9}, "LC-ωPBE-D3(BJ) against ωB97M-V": {"on_each_member's_sign": {"agree": 4, "disagree": 0}, "on_each_pair's_order": {"agree": 6, "disagree": 0}, "mean_difference": 20.8, "mean_absolute_difference_as_percent_of_the_mean_size": 14.9, "mean_absolute_difference_in_changes_between_members_as_percent_of_their_mean_size": 13.2}, "ωB97M-V in C-PCM against ωB97M-V": {"on_each_member's_sign": {"agree": 4, "disagree": 0}, "on_each_pair's_order": {"agree": 6, "disagree": 0}, "mean_difference": 1.0, "mean_absolute_difference_as_percent_of_the_mean_size": 0.8, "mean_absolute_difference_in_changes_between_members_as_percent_of_their_mean_size": 3.7}}}]}